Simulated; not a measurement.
{"material": "P4₂/mmc PtS(101) on Cmc2₁ Gd₃GaO₆(110)", "family": "junctions of semiconductors and insulators", "design": {"substrate": "Gd3GaO6", "film": "PtS", "fit": 1}, "method": "One abrupt interface between two stoichiometric slabs in vacuum, at 0 K, with the film strained to the substrate. Indices are on the axes of each space group's standard setting. Each crystal was relaxed beforehand in r²SCAN+rVV10 in VASP. The learned potential PET-MAD ranked its faces and endings, and with D3 chose the arrangement, and but for magnetic metals and some other magnets set the film's thinning and inner displacements and each slab's far face, which DFT holds as they are. r²SCAN+rVV10 in our DFT code (PAW, 480 eV, dipole correction) relaxed up to 6 Å on each side of the interface, and the same atoms of each slab alone, for up to three pairs of endings. The values are those of the pair with the highest work of separation less the cost of its two cuts, which is the potential's less what the bare slabs gain in DFT. Band edges are those of the unstrained bulk crystals in HSE06, plus any spin–orbit shift from r²SCAN in VASP, lined up by the atoms' potentials in each slab's middle, and followed to the interface along any field there.", "check_against_measurements": {"summary": "The valence offsets were compared with published measurements on 103 pairs, whatever face was measured, and the conduction offsets on 40, many of them derived from measured gaps. They were 0.91 and 0.93 eV off (root mean square). Half of the valence offsets were within 0.38 eV, but 19 missed by over 1 eV, and the worst by 3.9 eV. Sorted afterwards, those with a face that is said to be made neutral by a partly filled plane, or with a warning of a field, did no better than predicting no change, and those with a gap of over 6 eV were about 1.2 eV off. The work and the dipole are unchecked. About a fifth of the library was added after this comparison: most of its magnets, ordered alloys and semimetals, every crystal of over 24 atoms, and those with Pr, Nd or a noble gas.", "properties": {"valence offset": {"bar": "missed, with a mean error in a change of 0.92 eV, against a bar of 0.35 and 1.76 for predicting no change", "least_change_taken_as_resolved": "0.95 eV"}, "conduction offset": {"bar": "missed, with a mean error in a change of 0.70 eV, against a bar of 0.35 and 1.42 for predicting no change", "least_change_taken_as_resolved": "0.95 eV"}}}, "known_limit": "Where our DFT code holds a lanthanide's 4f shell in the core, it uses pslibrary's PAW files with an added f projector. That projector was set by agreement with VASP, so a repeat in VASP isn't wholly independent.", "warnings": ["The 4f electrons of Gd are held in the core, as for a trivalent atom, by pslibrary's PAW files with an added f projector that was set by agreement with VASP.", "Nothing tests how far the two crystals would react in time, or whether this interface could be grown. Other faces, endings or oxygen contents can give very different values."], "caution": "Some of these results are doubtful; see the notes after them.", "substrate": {"formula": "Gd3GaO6", "space_group": "Cmc2_1", "lattice_lengths_A": [8.907, 11.164, 5.448], "face": "(110)", "cells_in_the_ending": 1, "outer_planes_before_relaxing": "O, GdO at 0.4 Å, GaO at 1.2 Å, GdO at 1.9 Å", "on_the_relaxed_bare_face": "each element's outermost atom lies at a depth of 0.0 Å for O, 0.2 Å for Gd and 0.7 Å for Ga", "hse06_gap_eV": 5.33, "r2scan_rvv10_gap_without_spin_orbit_coupling_eV": 4.24, "spin_orbit_coupling_included": true, "bare_ionisation_energy_eV": 6.17, "bare_electron_affinity_eV": 0.85}, "film": {"formula": "PtS", "space_group": "P4_2/mmc", "lattice_lengths_A": [3.476, 3.476, 6.121], "face": "(101)", "cells_in_the_ending": 1, "outer_planes_before_relaxing": "S, Pt₂ at 0.8 Å, S at 1.5 Å", "on_the_relaxed_bare_face": "each element's outermost atom lies at a depth of 0.0 Å for S and 0.7 Å for Pt", "note": "The lattice lengths are the unstrained crystal's, and the bare levels the strained film's.", "hse06_gap_eV": 1.57, "r2scan_rvv10_gap_without_spin_orbit_coupling_eV": 0.8, "spin_orbit_coupling_included": true, "bare_ionisation_energy_eV": 6.02, "bare_electron_affinity_eV": 4.46}, "fit": "3 cells of PtS(101) on 2 of Gd₃GaO₆(110), with [10-1] along [1-10], in 77.8 Å² and 216 atoms; the film is strained by +4.5% and +1.4% in the plane and −2.7% along its normal", "values": {"valence_offset_eV": 1.92, "conduction_offset_eV": -1.84, "work_of_separation_J_per_m2": 1.09, "shortest_distance_across_A": 2.1, "interface_dipole_eV": 1.77, "alignment": "straddling (type I), with the lower conduction edge in PtS and the higher valence edge in PtS"}, "standard_errors": {}, "definitions": {"valence_offset_eV": "The film's valence edge less the substrate's.", "conduction_offset_eV": "The film's conduction edge less the substrate's.", "work_of_separation_J_per_m2": "The energy to part the interface into two relaxed slabs, with the film still strained.", "shortest_distance_across_A": "The shortest distance between an atom of the substrate and one of the film.", "interface_dipole_eV": "How far joining raises the film's levels against the substrate's, from where a common vacuum level puts them."}, "search": ["the learned potential PET-MAD, with D3's dispersion, relaxed 32 placings, and has a work of separation of 1.24 J/m² for this one", "Gd₃GaO₆ ends, before relaxing and in one cell of its face, in O, GdO at 0.4 Å, GaO at 1.2 Å, GdO at 1.9 Å", "PtS ends, before relaxing and in one cell of its face, in S, Pt₂ at 0.8 Å, S at 1.5 Å", "the potential has no spin, and was given Y in place of Gd"], "other_endings": [], "bonding": "shortest distance across 2.10 Å (Pt–O, the film's atom first); contacts within 1.17 times their covalent radii and 0.7 Å of both atoms' shortest: Pt–O 3.9 per nm² at 2.10–2.22 Å, Pt–Gd 3.9 per nm² at 2.88–3.26 Å, S–Gd 5.1 per nm² at 2.89–3.52 Å", "structure": {"cell_A": [[0.0, 7.141, 0.0], [-10.897, 0.0, 0.0], [0.0, 0.0, 57.6]], "symbols": "O Gd O Ga O Gd O O Gd O O Gd O O Gd O Ga O Gd O O Gd O Ga O Gd O O Gd O O Gd O O Gd O Ga O Gd O O Gd O Ga O Gd O O Gd O O Gd O O Gd O Ga O Gd O O Gd O Ga O Gd O O Gd O O Gd O O Gd O Ga O Gd O O Gd O Ga O Gd O O Gd O O Gd O O Gd O Ga O Gd O O Gd O Ga O Gd O O Gd O O Gd O O Gd O Ga O Gd O S Pt Pt S S Pt Pt S S Pt Pt S S Pt Pt S S Pt Pt S S Pt Pt S S Pt Pt S S Pt Pt S S Pt Pt S S Pt Pt S S Pt Pt S S Pt Pt S S Pt Pt S S Pt Pt S S Pt Pt S S Pt Pt S S Pt Pt S S Pt Pt S S Pt Pt S S Pt Pt S S Pt Pt S S Pt Pt S S Pt Pt S S Pt Pt S", "substrate_atoms": 120, "positions_from_the_learned_potential_A": [[-4.27, 6.86, 7.27], [-4.99, 4.82, 7.55], [-4.14, 2.86, 7.52], [-4.96, 1.28, 8.0], [-1.3, 1.4, 8.32], [-2.5, 6.75, 8.9], [-1.24, 4.8, 8.79], [-3.89, 5.0, 9.36], [-2.68, 3.04, 9.43], [-3.98, 1.11, 9.67], [-1.29, 6.88, 10.78], [-10.89, 4.86, 10.96], [-1.23, 2.96, 11.16], [-3.96, 3.22, 11.45], [-5.19, 1.37, 11.56], [-4.14, 6.47, 12.17], [-2.31, 6.65, 12.31], [-1.35, 5.17, 12.92], [-2.48, 3.18, 13.04], [-1.56, 0.85, 13.38], [-4.28, 1.53, 13.92], [-5.2, 6.34, 14.26], [-4.08, 4.36, 14.38], [-5.04, 2.87, 14.99], [-1.41, 3.08, 15.16], [-2.48, 1.04, 15.73], [-1.24, 6.31, 15.91], [-3.96, 6.58, 16.12], [-2.73, 4.66, 16.41], [-4.08, 2.61, 16.57], [-1.35, 1.36, 17.69], [-0.01, 6.45, 17.85], [-1.24, 4.53, 18.14], [-3.96, 4.8, 18.35], [-5.2, 2.93, 18.53], [-4.13, 0.89, 19.1], [-2.31, 1.1, 19.27], [-1.35, 6.75, 19.88], [-2.48, 4.77, 20.0], [-1.56, 2.44, 20.34], [-4.28, 3.12, 20.88], [-5.2, 0.79, 21.22], [-4.08, 5.94, 21.34], [-5.05, 4.45, 21.93], [-1.42, 4.66, 22.07], [-2.46, 2.63, 22.7], [-1.23, 0.77, 22.86], [-3.95, 1.04, 23.05], [-2.7, 6.26, 23.32], [-4.06, 4.16, 23.5], [-1.34, 3.07, 24.62], [-0.06, 0.93, 24.85], [-1.2, 6.02, 24.98], [-4.01, 6.32, 25.24], [-5.26, 4.44, 25.35], [-3.69, 3.89, 26.86], [-2.15, 2.92, 26.36], [-1.98, 1.13, 26.22], [-2.46, 6.2, 26.73], [-1.0, 4.19, 27.2], [-9.72, 6.86, 7.27], [-10.44, 4.82, 7.55], [-9.59, 2.86, 7.52], [-10.41, 1.28, 8.0], [-6.75, 1.4, 8.32], [-7.95, 6.75, 8.9], [-6.68, 4.8, 8.79], [-9.34, 5.0, 9.36], [-8.13, 3.04, 9.43], [-9.43, 1.11, 9.67], [-6.74, 6.88, 10.78], [-5.44, 4.86, 10.96], [-6.68, 2.96, 11.16], [-9.41, 3.22, 11.45], [-10.64, 1.37, 11.56], [-9.59, 6.47, 12.17], [-7.76, 6.65, 12.31], [-6.8, 5.17, 12.92], [-7.93, 3.18, 13.04], [-7.0, 0.85, 13.38], [-9.73, 1.53, 13.92], [-10.65, 6.34, 14.26], [-9.52, 4.36, 14.38], [-10.48, 2.87, 14.99], [-6.85, 3.08, 15.16], [-7.93, 1.04, 15.73], [-6.69, 6.31, 15.91], [-9.41, 6.58, 16.12], [-8.18, 4.66, 16.41], [-9.52, 2.61, 16.57], [-6.8, 1.36, 17.69], [-5.46, 6.45, 17.85], [-6.69, 4.53, 18.14], [-9.41, 4.8, 18.35], [-10.65, 2.93, 18.53], [-9.58, 0.89, 19.1], [-7.76, 1.1, 19.27], [-6.8, 6.75, 19.88], [-7.93, 4.77, 20.0], [-7.0, 2.44, 20.34], [-9.73, 3.12, 20.88], [-10.65, 0.79, 21.22], [-9.52, 5.94, 21.34], [-10.5, 4.46, 21.91], [-6.87, 4.65, 22.07], [-7.94, 2.61, 22.67], [-6.72, 0.69, 22.79], [-9.43, 1.01, 23.08], [-8.24, 6.24, 23.33], [-9.46, 4.23, 23.44], [-6.68, 2.92, 24.53], [-5.51, 0.75, 24.65], [-6.7, 6.0, 24.95], [-9.41, 6.39, 25.43], [-10.57, 4.43, 25.36], [-9.53, 2.47, 25.81], [-7.75, 2.63, 26.11], [-6.74, 1.12, 26.39], [-7.81, 6.43, 26.85], [-7.3, 4.17, 27.11], [-4.11, 3.94, 50.33], [-5.93, 5.26, 49.65], [-4.11, 1.8, 49.62], [-4.11, 6.64, 49.1], [-4.11, 2.13, 47.41], [-5.93, 3.46, 46.78], [-4.11, 7.04, 46.81], [-4.11, 4.81, 46.13], [-4.12, 0.32, 44.54], [-5.93, 1.66, 43.86], [-4.11, 5.23, 43.86], [-4.12, 3.0, 43.18], [-4.12, 5.72, 41.59], [-5.93, 7.06, 40.92], [-4.11, 3.49, 40.91], [-4.12, 1.26, 40.24], [-4.12, 3.98, 38.65], [-5.93, 5.32, 37.97], [-4.11, 1.75, 37.97], [-4.12, 6.66, 37.29], [-4.12, 2.23, 35.71], [-5.93, 3.58, 35.03], [-4.11, 0.0, 35.03], [-4.12, 4.92, 34.35], [-4.12, 0.43, 32.74], [-5.92, 1.77, 32.03], [-4.11, 5.31, 32.06], [-4.11, 3.1, 31.28], [-4.11, 5.75, 29.79], [-5.92, 0.03, 29.36], [-4.02, 3.51, 29.02], [-4.12, 1.27, 28.5], [-7.74, 3.94, 50.33], [-9.56, 5.26, 49.65], [-7.74, 1.8, 49.62], [-7.74, 6.64, 49.1], [-7.74, 2.13, 47.41], [-9.56, 3.46, 46.78], [-7.74, 7.04, 46.81], [-7.74, 4.81, 46.13], [-7.75, 0.32, 44.54], [-9.56, 1.66, 43.86], [-7.75, 5.23, 43.86], [-7.75, 3.0, 43.18], [-7.75, 5.72, 41.59], [-9.56, 7.06, 40.92], [-7.75, 3.49, 40.91], [-7.75, 1.26, 40.24], [-7.75, 3.98, 38.65], [-9.56, 5.32, 37.97], [-7.75, 1.75, 37.97], [-7.75, 6.66, 37.29], [-7.75, 2.23, 35.71], [-9.56, 3.58, 35.03], [-7.75, 0.0, 35.03], [-7.75, 4.92, 34.35], [-7.73, 0.46, 32.77], [-9.56, 1.78, 32.07], [-7.73, 5.35, 32.12], [-7.75, 3.14, 31.4], [-7.71, 5.8, 29.88], [-9.58, 0.04, 29.49], [-7.66, 3.6, 29.18], [-7.8, 1.36, 28.83], [-0.48, 3.94, 50.33], [-2.29, 5.26, 49.65], [-0.47, 1.8, 49.62], [-0.47, 6.64, 49.1], [-0.48, 2.13, 47.41], [-2.29, 3.46, 46.78], [-0.48, 7.04, 46.81], [-0.48, 4.81, 46.13], [-0.48, 0.32, 44.54], [-2.3, 1.66, 43.86], [-0.48, 5.23, 43.86], [-0.48, 3.0, 43.18], [-0.48, 5.72, 41.59], [-2.3, 7.06, 40.92], [-0.48, 3.49, 40.91], [-0.48, 1.26, 40.24], [-0.48, 3.98, 38.65], [-2.3, 5.32, 37.97], [-0.48, 1.75, 37.97], [-0.48, 6.66, 37.29], [-0.48, 2.23, 35.71], [-2.3, 3.58, 35.03], [-0.48, 0.0, 35.03], [-0.48, 4.92, 34.35], [-0.49, 0.45, 32.76], [-2.3, 1.76, 32.03], [-0.49, 5.34, 32.11], [-0.47, 3.12, 31.39], [-0.5, 5.79, 29.87], [-2.3, 0.06, 29.4], [-0.59, 3.56, 29.18], [-0.44, 1.32, 28.64]], "relaxed_positions_A": [[-4.27, 6.86, 7.27], [-4.99, 4.82, 7.55], [-4.14, 2.86, 7.52], [-4.96, 1.28, 8.0], [-1.3, 1.4, 8.32], [-2.5, 6.75, 8.9], [-1.24, 4.8, 8.79], [-3.89, 5.0, 9.36], [-2.68, 3.04, 9.43], [-3.98, 1.11, 9.67], [-1.29, 6.88, 10.78], [-10.89, 4.86, 10.96], [-1.23, 2.96, 11.16], [-3.96, 3.22, 11.45], [-5.19, 1.37, 11.56], [-4.14, 6.47, 12.17], [-2.31, 6.65, 12.31], [-1.35, 5.17, 12.92], [-2.48, 3.18, 13.04], [-1.56, 0.85, 13.38], [-4.28, 1.53, 13.92], [-5.2, 6.34, 14.26], [-4.08, 4.36, 14.38], [-5.04, 2.87, 14.99], [-1.41, 3.08, 15.16], [-2.48, 1.04, 15.73], [-1.24, 6.31, 15.91], [-3.96, 6.58, 16.12], [-2.73, 4.66, 16.41], [-4.08, 2.61, 16.57], [-1.35, 1.36, 17.69], [-0.01, 6.45, 17.85], [-1.24, 4.53, 18.14], [-3.96, 4.8, 18.35], [-5.2, 2.93, 18.53], [-4.13, 0.89, 19.1], [-2.31, 1.1, 19.27], [-1.35, 6.75, 19.88], [-2.48, 4.77, 20.0], [-1.56, 2.44, 20.34], [-4.28, 3.12, 20.88], [-5.2, 0.79, 21.22], [-4.08, 5.94, 21.34], [-5.04, 4.45, 21.94], [-1.4, 4.68, 22.1], [-2.45, 2.64, 22.72], [-1.23, 0.77, 22.91], [-3.94, 1.03, 23.07], [-2.7, 6.24, 23.37], [-4.09, 4.15, 23.53], [-1.37, 3.1, 24.69], [-0.07, 0.92, 24.9], [-1.19, 6.02, 25.06], [-4.0, 6.3, 25.3], [-5.27, 4.43, 25.43], [-3.69, 3.89, 26.98], [-2.16, 2.91, 26.44], [-2.03, 1.13, 26.28], [-2.46, 6.15, 26.84], [-1.01, 4.17, 27.3], [-9.72, 6.86, 7.27], [-10.44, 4.82, 7.55], [-9.59, 2.86, 7.52], [-10.41, 1.28, 8.0], [-6.75, 1.4, 8.32], [-7.95, 6.75, 8.9], [-6.68, 4.8, 8.79], [-9.34, 5.0, 9.36], [-8.13, 3.04, 9.43], [-9.43, 1.11, 9.67], [-6.74, 6.88, 10.78], [-5.44, 4.86, 10.96], [-6.68, 2.96, 11.16], [-9.41, 3.22, 11.45], [-10.64, 1.37, 11.56], [-9.59, 6.47, 12.17], [-7.76, 6.65, 12.31], [-6.8, 5.17, 12.92], [-7.93, 3.18, 13.04], [-7.0, 0.85, 13.38], [-9.73, 1.53, 13.92], [-10.65, 6.34, 14.26], [-9.52, 4.36, 14.38], [-10.48, 2.87, 14.99], [-6.85, 3.08, 15.16], [-7.93, 1.04, 15.73], [-6.69, 6.31, 15.91], [-9.41, 6.58, 16.12], [-8.18, 4.66, 16.41], [-9.52, 2.61, 16.57], [-6.8, 1.36, 17.69], [-5.46, 6.45, 17.85], [-6.69, 4.53, 18.14], [-9.41, 4.8, 18.35], [-10.65, 2.93, 18.53], [-9.58, 0.89, 19.1], [-7.76, 1.1, 19.27], [-6.8, 6.75, 19.88], [-7.93, 4.77, 20.0], [-7.0, 2.44, 20.34], [-9.73, 3.12, 20.88], [-10.65, 0.79, 21.22], [-9.52, 5.94, 21.34], [-10.49, 4.46, 21.92], [-6.85, 4.67, 22.11], [-7.94, 2.61, 22.68], [-6.71, 0.7, 22.84], [-9.44, 1.0, 23.11], [-8.23, 6.23, 23.38], [-9.49, 4.22, 23.47], [-6.73, 2.93, 24.58], [-5.49, 0.76, 24.71], [-6.69, 6.03, 25.04], [-9.39, 6.39, 25.48], [-10.54, 4.41, 25.45], [-9.52, 2.42, 25.89], [-7.75, 2.62, 26.18], [-6.71, 1.15, 26.48], [-7.81, 6.45, 26.95], [-7.33, 4.16, 27.19], [-4.11, 3.98, 50.46], [-5.93, 5.3, 49.78], [-4.11, 1.84, 49.75], [-4.11, 6.68, 49.23], [-4.12, 2.17, 47.54], [-5.93, 3.5, 46.91], [-4.12, 7.07, 46.94], [-4.12, 4.84, 46.26], [-4.12, 0.36, 44.67], [-5.94, 1.7, 43.99], [-4.12, 5.27, 43.99], [-4.12, 3.04, 43.31], [-4.12, 5.75, 41.72], [-5.94, 7.1, 41.04], [-4.12, 3.52, 41.04], [-4.12, 1.3, 40.37], [-4.12, 4.01, 38.78], [-5.94, 5.35, 38.1], [-4.12, 1.78, 38.1], [-4.12, 6.69, 37.42], [-4.12, 2.27, 35.84], [-5.94, 3.61, 35.16], [-4.12, 0.04, 35.16], [-4.12, 4.95, 34.48], [-4.12, 0.45, 32.86], [-5.93, 1.8, 32.13], [-4.13, 5.33, 32.17], [-4.13, 3.13, 31.4], [-4.11, 5.79, 29.91], [-5.93, 0.08, 29.47], [-4.02, 3.53, 29.14], [-4.13, 1.31, 28.61], [-7.74, 3.98, 50.46], [-9.56, 5.3, 49.78], [-7.74, 1.84, 49.75], [-7.74, 6.68, 49.23], [-7.75, 2.17, 47.54], [-9.56, 3.5, 46.91], [-7.75, 7.07, 46.94], [-7.75, 4.84, 46.26], [-7.75, 0.36, 44.67], [-9.57, 1.7, 43.99], [-7.75, 5.27, 43.99], [-7.75, 3.04, 43.31], [-7.75, 5.75, 41.72], [-9.57, 7.1, 41.04], [-7.75, 3.52, 41.04], [-7.75, 1.3, 40.37], [-7.75, 4.01, 38.78], [-9.57, 5.35, 38.1], [-7.75, 1.78, 38.1], [-7.75, 6.69, 37.42], [-7.75, 2.27, 35.84], [-9.57, 3.61, 35.16], [-7.75, 0.04, 35.16], [-7.75, 4.95, 34.48], [-7.74, 0.48, 32.89], [-9.57, 1.8, 32.17], [-7.73, 5.38, 32.23], [-7.76, 3.17, 31.5], [-7.72, 5.84, 30.0], [-9.6, 0.1, 29.56], [-7.65, 3.65, 29.28], [-7.8, 1.41, 28.93], [-0.48, 3.98, 50.46], [-2.3, 5.3, 49.78], [-0.48, 1.84, 49.75], [-0.48, 6.68, 49.23], [-0.48, 2.17, 47.54], [-2.3, 3.5, 46.91], [-0.48, 7.07, 46.94], [-0.48, 4.84, 46.26], [-0.49, 0.36, 44.67], [-2.3, 1.7, 43.99], [-0.49, 5.27, 43.99], [-0.49, 3.04, 43.31], [-0.49, 5.75, 41.72], [-2.3, 7.1, 41.04], [-0.49, 3.52, 41.04], [-0.49, 1.3, 40.37], [-0.49, 4.01, 38.78], [-2.3, 5.35, 38.1], [-0.49, 1.78, 38.1], [-0.49, 6.69, 37.42], [-0.49, 2.27, 35.84], [-2.3, 3.61, 35.16], [-0.49, 0.04, 35.16], [-0.49, 4.95, 34.48], [-0.49, 0.47, 32.88], [-2.3, 1.79, 32.14], [-0.49, 5.36, 32.22], [-0.48, 3.15, 31.49], [-0.52, 5.82, 29.98], [-2.31, 0.1, 29.5], [-0.61, 3.58, 29.28], [-0.47, 1.36, 28.74]], "largest_force_eV_per_A": 0.047}, "notes_on_the_results": {"warnings": ["The joined cell has rearranged, moving an atom of O in Gd₃GaO₆ by 1.7 Å, and another search could end elsewhere."]}, "run_times": ["structure search with the learned potential PET-MAD and D3 (216 atoms): 740 s on 16 vCPUs (AMD EPYC).", "r²SCAN+rVV10 potentials and edges of a bulk crystal in our DFT code (20 atoms): 8 s on 16 vCPUs (AMD EPYC).", "HSE06 band edges of a bulk crystal in our DFT code (20 atoms): 67 s on 60 vCPUs (AMD EPYC).", "r²SCAN+rVV10 potentials and edges of a bulk crystal in our DFT code (4 atoms): 8 s on 16 vCPUs (Intel Xeon).", "HSE06 band edges of a bulk crystal in our DFT code (4 atoms): 8 s on 16 vCPUs (Intel Xeon).", "r²SCAN+rVV10 relaxation of a slab in our DFT code, 2 runs (120 to 216 atoms): 544 to 3,272 s each on 16 vCPUs (AMD EPYC, Intel Xeon).", "r²SCAN+rVV10 single point of a slab in our DFT code, 2 runs (120 to 216 atoms): 514 to 4,250 s each on 16 vCPUs (Intel Xeon).", "r²SCAN+rVV10 relaxation of a slab in our DFT code (96 atoms): 452 s on 16 vCPUs (Intel Xeon).", "r²SCAN+rVV10 single point of a slab in our DFT code (96 atoms): 170 s on 16 vCPUs (Intel Xeon)."]}